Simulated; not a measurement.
{"film": "amorphous Ga–Zn oxide (Ga:Zn = 1:1)", "defect": "one added O", "series": "Added O atoms in amorphous Ga–Zn oxide (Ga:Zn = 1:1), from site to site", "method": "Plane-wave PAW DFT in our DFT code, at the one k-point (¼, ¼, ¼) and at the film's own fixed lattice. r²SCAN found the structures, with the middle of a smooth cutoff at 330 eV in the searches and then at 540 eV. HSE06, DD-PBE0 and HISS are single points at those structures, at 510 eV. DD-PBE0 has 1/ε∞ = 0.306 of exact exchange, by the film's calculated ε∞, and HISS is a double range-separated hybrid. An even number of electrons was relaxed without spin, and then tested for a lower magnetic state in r²SCAN, but in the hybrids only at a peroxide's saddles with a narrow gap. \"HSE06, relaxed\" is no single point, but has each structure converged again in HSE06. At each charge DFT relaxed starting structures about the site. Where a first round of those gave a form of the wanted sort, with an even number of electrons, a learned potential proposed more. The lowest form of that sort was taken, which needn't be the lowest in the cell. Where hops were searched, it then settled, step by step, into any lower minimum that it reaches with its charge kept, either over less than 0.2 eV or, if that minimum is no hop away, by a way no higher than its lowest hop. The film wasn't annealed about it. At −2 the added O is an oxide ion like the rest, and is taken to be the one that is left over when all O are matched to the perfect film's sites by the least movement. At 0 two O are bonded, as a peroxide. The first starts lay within about 3.5 Å of the chosen O, and were followed wherever they relaxed to. The charge −1, which has one hole within 4.2 Å of the added O, was searched from their forms. A single hole counts as trapped if two atoms have at least 0.45 of its spin in r²SCAN, by Hirshfeld's moments. r²SCAN tends to spread a hole, and to distort the film too little about it. It may find none where a hybrid would, and the hybrids' single points may bind one too weakly. That, or a missed form, would make the correlation energy U too low. So a hole was also relaxed in HSE06 directly, with the metals pushed back from one O near the defect, and the spin set there. It began from r²SCAN's lowest minimum, or from the form with no hole, and r²SCAN's starts may include its result. In \"HSE06, relaxed\", levels and comparisons between sites take the lower of the two forms, unless that hole went over 4.2 Å away. Where it's over 0.1 eV the lower, those comparisons leave out the other methods' values that involve this charge, as a film's means always do. They leave out those values in every method where HSE06's hole didn't stay at the defect, and r²SCAN's lies over 0.2 eV above one that spread or went elsewhere. A hop moves the defect by over 1.5 Å, or changes which anions are bonded to each other. It keeps its charge all the way, and in r²SCAN has a barrier back of at least 0.15 eV. Ways on which the charge leaves for a band weren't aimed at, and don't count. An oxide ion often moves by pushing on the next, so any O within 3 Å of it may make that move. But where the spare's own place moves no more than 1.5 Å, it's called a rearrangement, and isn't ranked among the ion's hops. A peroxide's paths were searched without spin, so a lower one on which its two holes part would be missed. A hop's barrier is r²SCAN's highest saddle over the start, with no zero-point energy or correction for images. Where it has several, those within 0.1 eV of that one were tested too, and some lower ones, as where its prefactor is large. So was every saddle at which a peroxide's bond is over 1.6 Å long, or shared with a third O, as the hybrids raise those. Its rate adds the waiting time over any of them that lengthens the wait by a quarter or more in some method. An untested one may still be the slowest. A rate is along that one way, and counts no time in any minimum but the start. A hop's end may fall further. A single hop may be undone, so these aren't the activation energies of diffusion. Climbing-image nudged elastic bands (NEBs) ran towards the likeliest neighbouring minima. A saddle was sought at each hump, and any that converged was relaxed down both sides, until saddles, or NEBs with no hump, joined the two ends, or a few rounds had run. The lowest hops found are given, with each sort of end in turn. Rates are from harmonic transition-state theory with quantum modes and no thermal expansion, times Skodje and Truhlar's tunnelling factor for a parabolic barrier. A prefactor is one saddle's rate divided by exp(−barrier/kT), so it includes the zero-point energy, which the barrier leaves out. Every method's rate has r²SCAN's prefactor, in which any other mode within 15 cm⁻¹ of zero counts as 15. The modes are the whole cell's, at the lower cutoff. Structures and charges are r²SCAN's. A way that was still unjoined after a few rounds of NEBs was dropped, unless those put it under every joined hop, in which case more were run. In, Ga and Zn count as bonded to O, F or N within 2.65, 2.35 and 2.5 Å, and to Cl within 0.35 more. Two anions are bonded within 2.1 Å, or 2.3 with Cl. A metal's count of O leaves out an added O₂. Its bond to O is broken or made if it passes that length by 0.15 Å on both sides.", "film's_making": "The film is modelled by 8 cubic, periodic and stoichiometric cells of 162 atoms, with no surface and no hydrogen of their own. A learned potential cooled each from a melt, at 10 K/ps from 1,900 to 700 K, at no pressure. r²SCAN relaxed the cells to zero pressure, though a cube keeps a shear stress of about 1 GPa, and aged them: it put a vacancy (neutral, and +2) or a proton at each O, or a hydride beside each metal atom, relaxed, undid that and relaxed again, and kept any form that was over 0.04 eV lower with no O–O or metal–metal bond. A wider search can still find lower ones. A sputtered or ALD film isn't made so, and its structure may differ.", "known_errors": "At 14 sites of seven such defects in two compositions, r²SCAN's search was repeated with about twice the starts and paths. Two, of F and Cl in an O's place, found lower starts and hadn't ended. Of the others' 14 lowest barriers, eight stayed within 0.05 eV, and six fell, by 3 to 23%, so a lower hop is often missed. Converged again in cells four times as large, in r²SCAN at the lower cutoff, 13 barriers moved by 0.06 eV (root mean square; 4% of their mean), and one of them by about 20%. Another, which moves 26 atoms, didn't converge there. At the same structures, 94 r²SCAN barriers, none of them O₂'s, differed in VASP by 0.05 eV (root mean square; 4% of their mean), and the oxide ion's by 9%. Against the RPA at the same structures, 131 barriers of F, Cl, N₂ and the oxide ion differed by 8% in r²SCAN, 4% in HSE06, 5% in DD-PBE0 and 14% in HISS (root mean squares, over their mean of 1.3 eV). But 31 of a peroxide were on average 5% under the RPA's in r²SCAN, and 28% over it in HSE06, 33% in DD-PBE0 and 55% in HISS. These defects' prefactors weren't tested, and nor was the harmonic approximation.", "lab_check": "We know of no measured barrier or rate that is surely this defect's, so these values are unchecked.", "cell": {"atoms": "Ga36 Zn36 O90", "side_Å": 12.66, "film's_density_g/cm³": 5.17}, "site": "cell 6, site 107, an O that was chosen at random, apart from its cell's others", "charges": [{"charge": "−2", "start": {"it_is": "an oxide ion", "its_anions": [{"atom": "O", "its_metals_(and_how_many_O_each_has)": "Ga at 1.80 Å (4 O), Zn at 1.90 Å (4 O), Zn at 2.14 Å (5 O)", "Bader_charge_e": -1.31}]}, "other_charges'_lowest_forms,_with_electrons_at_the_conduction_edge": {"0": {"away_Å": 5.3, "over_this_start,_with_that_move_but_no_barrier_eV": {"r²SCAN": 2.2, "HSE06": 2.68, "DD-PBE0": 3.76, "HISS": 3.56, "HSE06, relaxed": 2.7}}, "−1": {"away_Å": 1.2, "over_this_start,_with_that_move_but_no_barrier_eV": {"r²SCAN": 1.21, "HSE06": 1.87, "DD-PBE0": 2.5, "HISS": 2.48, "HSE06, relaxed": 1.72}}}, "search": "43 relaxations at neighbouring places, 29 NEBs and 28 saddles, some of which may be the same", "hops": [{"hop": "the spare oxide ion moves on", "the_spare's_place_moves,_whichever_O_takes_it,_by_Å": 1.9, "saddles_on_the_way": 2, "film's_change": {"furthest_move": "O by 1.90 Å", "move_over_0.5_Å": "4 O, 1 Ga and 1 Zn", "bonds_broken": "2 Zn–O", "bonds_made": "3 Ga–O and 1 Zn–O"}, "saddle": {"its_unstable_mode_moves_most": "O", "moving_O's_metals": "Ga at 1.80 Å (4 O), Zn at 1.94 Å (5 O)", "atoms_within_3.5_Å_of_the_moving_O_xyz": "O 0.00 0.00 0.00; Ga -1.61 -0.55 -0.61; Zn 0.28 1.14 1.55; Ga 2.02 -1.32 0.26; O 2.38 0.44 0.61; Zn 1.96 1.47 -0.95; O -1.29 -0.32 -2.43; O -2.06 -1.84 0.65; O 0.94 -2.78 0.76; O -1.42 2.28 1.60; O 0.39 0.01 3.15; O 1.62 0.80 -2.71; Ga -0.80 -2.89 1.41; Ga -0.10 0.85 -3.21; O -3.25 0.33 -0.62; O 2.32 -2.06 -1.49", "imaginary_wavenumber_cm⁻¹": 83}, "end": {"it_is": "an oxide ion", "its_anions": [{"atom": "O", "its_metals_(and_how_many_O_each_has)": "Ga at 1.87 Å (5 O), Ga at 1.97 Å (5 O), Zn at 2.00 Å (5 O)", "Bader_charge_e": -1.33}]}, "end_over_the_start_eV": {"r²SCAN": 0.18, "HSE06": 0.13, "DD-PBE0": 0.13, "HISS": 0.15, "HSE06, relaxed": 0.13}, "barrier_eV": {"r²SCAN": 0.44, "HSE06": 0.44, "DD-PBE0": 0.47, "HISS": 0.49, "HSE06, relaxed": 0.44}, "barrier's_range_across_methods": {"eV": 0.05, "percent_of_their_mean": 10}, "zero-point_change_eV": -0.01, "rates": {"100 °C": {"prefactor_THz": 3.3, "log10_of_the_rate_per_second": {"r²SCAN": 6.5, "HSE06": 6.5, "DD-PBE0": 6.2, "HISS": 5.9, "HSE06, relaxed": 6.5}, "range_in_decades": 0.6}, "250 °C": {"prefactor_THz": 3.2, "log10_of_the_rate_per_second": {"r²SCAN": 8.3, "HSE06": 8.2, "DD-PBE0": 8.0, "HISS": 7.8, "HSE06, relaxed": 8.2}, "range_in_decades": 0.4}, "400 °C": {"prefactor_THz": 3.2, "log10_of_the_rate_per_second": {"r²SCAN": 9.2, "HSE06": 9.2, "DD-PBE0": 9.0, "HISS": 8.9, "HSE06, relaxed": 9.2}, "range_in_decades": 0.3}}}, {"hop": "the spare oxide ion moves on", "the_spare's_place_moves,_whichever_O_takes_it,_by_Å": 4.65, "saddles_on_the_way": 2, "film's_change": {"furthest_move": "O by 2.08 Å", "move_over_0.5_Å": "4 O, 3 Zn and 1 Ga", "bonds_broken": "2 Ga–O and 3 Zn–O", "bonds_made": "4 Ga–O and 2 Zn–O"}, "saddle": {"its_unstable_mode_moves_most": "O", "moving_O's_metals": "Ga at 1.92 Å (5 O), Ga at 1.97 Å (5 O), Zn at 2.02 Å (5 O)", "atoms_within_3.5_Å_of_the_moving_O_xyz": "O 0.00 0.00 0.00; Ga -1.20 -1.49 -0.10; Ga 1.03 -0.61 1.56; Zn -1.20 1.18 -1.11; O 0.24 -2.22 1.07; O -2.66 -0.16 -0.23; O 1.90 1.34 1.35; O 0.34 2.48 -1.06; Ga 1.96 1.93 -0.43; Zn 0.10 1.92 2.08; O -0.04 0.15 2.94; O -0.92 -2.28 -1.87; Zn -2.98 0.99 1.30; Zn -0.55 -0.90 -3.27; O -1.51 0.74 -3.02", "imaginary_wavenumber_cm⁻¹": 118}, "end": {"it_is": "an oxide ion", "its_anions": [{"atom": "O", "its_metals_(and_how_many_O_each_has)": "Ga at 1.88 Å (5 O), Ga at 1.95 Å (5 O), Zn at 2.12 Å (4 O)", "Bader_charge_e": -1.31}]}, "end_over_the_start_eV": {"r²SCAN": 0.66, "HSE06": 0.71, "DD-PBE0": 0.78, "HISS": 0.93, "HSE06, relaxed": 0.71}, "barrier_eV": {"r²SCAN": 1.07, "HSE06": 1.18, "DD-PBE0": 1.29, "HISS": 1.52, "HSE06, relaxed": 1.18}, "barrier's_range_across_methods": {"eV": 0.46, "percent_of_their_mean": 37}, "zero-point_change_eV": -0.09, "rates": {"100 °C": {"prefactor_THz": 39.0, "log10_of_the_rate_per_second": {"r²SCAN": -0.8, "HSE06": -2.3, "DD-PBE0": -3.8, "HISS": -7.0, "HSE06, relaxed": -2.4}, "range_in_decades": 6.2}, "250 °C": {"prefactor_THz": 25.0, "log10_of_the_rate_per_second": {"r²SCAN": 3.1, "HSE06": 2.0, "DD-PBE0": 1.0, "HISS": -1.3, "HSE06, relaxed": 2.0}, "range_in_decades": 4.4}, "400 °C": {"prefactor_THz": 20.0, "log10_of_the_rate_per_second": {"r²SCAN": 5.3, "HSE06": 4.5, "DD-PBE0": 3.6, "HISS": 1.9, "HSE06, relaxed": 4.5}, "range_in_decades": 3.4}}}], "barriers_of_the_other_hops_that_were_found,_in_r²SCAN_at_the_lower_cutoff_eV": [1.56, 1.74, 1.96, 2.03], "notes": ["While its hops were searched, it settled 0.06 eV under the first search's lowest form, in r²SCAN, and they start from there."]}, {"charge": "0", "start": {"it_is": "a peroxide ion", "bonds": ["O–O at 1.494 Å"], "its_anions": [{"atom": "O", "its_metals_(and_how_many_O_each_has)": "Ga at 1.98 Å (5 O), Zn at 2.15 Å (5 O)", "Bader_charge_e": -0.68}, {"atom": "O", "its_metals_(and_how_many_O_each_has)": "Ga at 1.92 Å (4 O), Zn at 1.98 Å (4 O), Zn at 2.15 Å (4 O)", "Bader_charge_e": -0.77}]}, "other_charges'_lowest_forms,_with_electrons_at_the_conduction_edge": {"−1": {"away_Å": 5.9, "over_this_start,_with_that_move_but_no_barrier_eV": {"r²SCAN": -1.0, "HSE06": -0.81, "DD-PBE0": -1.25, "HISS": -1.08, "HSE06, relaxed": -0.98}}, "−2": {"away_Å": 5.3, "over_this_start,_with_that_move_but_no_barrier_eV": {"r²SCAN": -2.2, "HSE06": -2.68, "DD-PBE0": -3.76, "HISS": -3.56, "HSE06, relaxed": -2.7}}}, "search": "36 relaxations at neighbouring places, 11 NEBs and 16 saddles, some of which may be the same", "hops": [{"hop": "the O–O bond passes to another pair of O", "saddles_on_the_way": 1, "film's_change": {"furthest_move": "O by 1.40 Å", "move_over_0.5_Å": "1 O", "bonds_broken": "1 Ga–O"}, "saddle": {"its_unstable_mode_moves_most": "O", "bonds": ["O–O at 1.880 Å", "O–O at 2.042 Å"], "its_anions": [{"atom": "O", "its_metals_(and_how_many_O_each_has)": "Ga at 1.91 Å (5 O), Zn at 2.02 Å (4 O)", "Bader_charge_e": -0.68}, {"atom": "O", "its_metals_(and_how_many_O_each_has)": "Ga at 1.99 Å (5 O), Zn at 2.02 Å (4 O), Zn at 2.03 Å (5 O)", "Bader_charge_e": -0.99}, {"atom": "O", "its_metals_(and_how_many_O_each_has)": "Ga at 1.83 Å (4 O), Zn at 1.91 Å (4 O), Zn at 2.00 Å (4 O)", "Bader_charge_e": -1.11}], "moving_O's_metals": "Ga at 1.91 Å (5 O), Zn at 2.02 Å (4 O)", "atoms_within_3.5_Å_of_the_moving_O_xyz": "O 0.00 0.00 0.00; O -0.84 1.61 -0.50; Ga 0.12 1.44 1.24; Zn -0.22 -0.34 -1.98; O 1.20 -1.34 0.97; O 2.01 1.44 1.15; O -0.41 0.69 2.87; Ga 2.69 -0.33 1.30; O 1.43 -1.56 -2.16; Zn 1.54 -2.61 -0.54; Zn -0.06 -2.46 1.87; O -1.70 -1.56 -2.06; O -1.72 -1.52 2.19; Zn 0.16 2.65 -1.92; Zn -2.85 1.62 -0.26; O -0.32 -3.42 0.06; O 0.01 1.02 -3.31", "imaginary_wavenumber_cm⁻¹": 292}, "end": {"it_is": "a peroxide ion", "bonds": ["O–O at 1.489 Å"], "its_anions": [{"atom": "O", "its_metals_(and_how_many_O_each_has)": "Zn at 1.97 Å (4 O), Zn at 1.98 Å (5 O)", "Bader_charge_e": -0.69}, {"atom": "O", "its_metals_(and_how_many_O_each_has)": "Ga at 1.87 Å (4 O), Zn at 2.06 Å (4 O)", "Bader_charge_e": -0.72}]}, "end_over_the_start_eV": {"r²SCAN": 0.06, "HSE06": -0.02, "DD-PBE0": -0.06, "HISS": -0.14, "HSE06, relaxed": -0.01}, "barrier_eV": {"r²SCAN": 0.7, "HSE06": 1.05, "DD-PBE0": 1.14, "HISS": 1.29, "HSE06, relaxed": 1.05}, "barrier's_range_across_methods": {"eV": 0.59, "percent_of_their_mean": 57}, "zero-point_change_eV": -0.03, "rates": {"100 °C": {"prefactor_THz": 12.0, "log10_of_the_rate_per_second": {"r²SCAN": 3.7, "HSE06": -1.0, "DD-PBE0": -2.4, "HISS": -4.4, "HSE06, relaxed": -1.1}, "range_in_decades": 8.0}, "250 °C": {"prefactor_THz": 11.0, "log10_of_the_rate_per_second": {"r²SCAN": 6.3, "HSE06": 3.0, "DD-PBE0": 2.0, "HISS": 0.6, "HSE06, relaxed": 2.9}, "range_in_decades": 5.7}, "400 °C": {"prefactor_THz": 10.0, "log10_of_the_rate_per_second": {"r²SCAN": 7.8, "HSE06": 5.2, "DD-PBE0": 4.4, "HISS": 3.3, "HSE06, relaxed": 5.1}, "range_in_decades": 4.4}}}], "barriers_of_the_other_hops_that_were_found,_in_r²SCAN_at_the_lower_cutoff_eV": [1.25, 2.04], "notes": ["In r²SCAN, HSE06, DD-PBE0, HISS and relaxed HSE06, another charge's lowest form lies under the top of every hop that was found, so it may sooner change its charge in a film that has free electrons. Doing so in place may take more."]}], "note_on_the_runs": "A run of rough relaxations has up to four, with the time of all and the steps of the longest.", "run_times": ["rough r²SCAN relaxations of a search, in our DFT code, 21 runs (163 atoms): 191 to 1,272 s each on 4 vCPUs (AMD EPYC, AMD EPYC 9755, Intel Xeon).", "rough r²SCAN bands, with their saddles and descents, in our DFT code, 40 runs (163 atoms): 195 to 3,201 s each on 4 vCPUs (AMD EPYC, AMD EPYC 9755, Intel Xeon).", "r²SCAN saddle search and single point, in our DFT code, 3 runs (163 atoms): 219 to 344 s each on 8 vCPUs (AMD EPYC).", "single points in HSE06, DD-PBE0, HISS, with the search for lower states, in our DFT code, 6 runs (163 atoms): 35 to 50 s each on one H100.", "HSE06 saddle search and single point, in our DFT code, 3 runs (163 atoms): 22 to 24 s each on one H100.", "r²SCAN relaxation and single point, in our DFT code, 3 runs (163 atoms): 195 to 278 s each on 8 vCPUs (AMD EPYC, AMD EPYC 9755).", "HSE06 relaxation and single point, in our DFT code, 3 runs (163 atoms): 19 to 20 s each on one H100.", "the whole cell's rough r²SCAN force constants, by finite differences, in our DFT code, 5 runs (163 atoms): 149 to 168 s each on one H100."]}